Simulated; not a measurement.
{"material": "amorphous Ge₃₆As₁₄Se₅₀", "family": "chalcogenide glasses", "design": {"Ge": 36, "As": 14, "Sb": 0, "Si": 0, "Ga": 0, "chalcogens": {"Se": 100}}, "nominal_atomic_percent": {"Ge": 36, "As": 14, "Se": 50.0}, "method": "One small cell of this glass, which a learned potential quenched from the melt. r²SCAN-D3 in the DFT code relaxed the atoms without spin, in a cell whose volume the potential had set, and HSE06 was run on the result. A gap lies between a cell's highest filled and lowest empty levels at Γ. The gap without tail states leaves about four orbitals per hundred atoms out of each band. The formation energy is from the elements' crystals, with no correction. The quench is many orders of magnitude faster than any real melt's, and the glass has no hydrogen or pores, so a deposited film may be denser or lighter. This composition may crystallise or unmix when it is really melted. In tests r²SCAN-D3 lowered the potential's resting cells by 20 to 75 meV/atom, so the potential's structures are approximate.", "check_against_measurements": "None of these values has been checked against measurements.", "atoms_in_the_cell": {"As": 10, "Ge": 28, "Se": 39}, "shows_crystalline_order": false, "formation_energy_ev_per_atom": -0.121, "r2scan_gap_ev": 1.156, "r2scan_gap_without_tail_states_ev": 1.632, "hse06_gap_ev": 1.566, "hse06_gap_without_tail_states_ev": 2.104, "relaxation": {"converged": true, "steps": 7, "energy_change_ev": -1.32, "largest_force_left_ev_per_angstrom": 0.039}, "structure_from_the_learned_potential": {"cubic_cell_side_angstrom": 12.962, "positions_angstrom": {"As": [[3.792, 0.614, 11.916], [8.472, 9.845, 10.224], [4.747, 5.013, 12.187], [8.167, 7.465, 9.557], [2.312, 2.195, 0.226], [1.103, 10.372, 9.376], [5.792, 1.726, 12.852], [9.74, 11.123, 1.281], [5.915, 3.224, 10.877], [4.348, 3.396, 1.052]], "Ge": [[4.271, 1.597, 5.786], [1.9, 3.256, 7.427], [10.852, 1.217, 4.841], [0.122, 9.329, 5.775], [4.08, 12.654, 8.458], [0.61, 5.38, 12.458], [6.855, 9.17, 6.564], [2.313, 4.034, 3.955], [5.539, 9.926, 3.163], [11.319, 10.035, 2.861], [6.653, 10.496, 8.714], [3.908, 11.844, 0.686], [3.497, 11.077, 4.246], [5.003, 8.734, 12.913], [10.552, 7.177, 10.266], [11.93, 8.945, 9.145], [12.766, 12.559, 0.643], [7.846, 2.401, 5.487], [10.74, 7.313, 12.839], [0.45, 5.61, 8.877], [7.665, 7.113, 2.61], [7.077, 5.406, 12.883], [11.144, 12.148, 10.437], [3.525, 7.904, 8.365], [5.324, 5.638, 6.513], [9.309, 1.019, 8.217], [0.307, 6.658, 3.031], [10.304, 4.27, 6.841]], "Se": [[1.928, 1.801, 5.255], [8.626, 0.163, 5.493], [2.804, 5.231, 6.145], [1.462, 10.833, 7.042], [10.164, 10.718, 8.604], [6.157, 10.915, 0.94], [1.606, 8.251, 4.244], [11.339, 4.964, 0.215], [7.612, 9.942, 4.396], [0.482, 10.855, 2.334], [11.349, 10.632, 12.349], [4.729, 8.162, 6.026], [0.942, 7.106, 10.806], [12.869, 4.631, 4.119], [11.033, 7.618, 2.677], [1.565, 3.499, 11.292], [7.403, 4.682, 2.111], [0.426, 12.621, 9.851], [9.64, 3.41, 4.283], [9.93, 1.149, 10.711], [4.965, 5.999, 8.924], [11.116, 4.928, 9.536], [3.406, 0.03, 2.689], [4.931, 12.266, 5.987], [8.048, 3.28, 7.721], [8.427, 7.427, 7.159], [4.195, 2.32, 8.07], [11.065, 10.476, 5.172], [5.103, 7.658, 2.365], [6.47, 12.847, 9.054], [8.164, 4.053, 11.292], [11.477, 2.068, 7.22], [5.756, 2.794, 4.386], [2.778, 9.854, 0.19], [4.669, 9.69, 9.762], [10.622, 0.318, 1.71], [1.913, 6.266, 1.273], [8.135, 7.566, 0.05], [12.328, 7.531, 7.206]]}}, "structure_relaxed_by_dft": {"cubic_cell_side_angstrom": 12.962, "positions_angstrom": {"As": [[3.775, 0.72, 11.913], [8.357, 9.755, 10.176], [4.734, 5.117, 12.18], [8.16, 7.445, 9.357], [2.364, 2.251, 0.372], [1.063, 10.122, 9.411], [5.826, 1.77, 12.845], [9.614, 11.063, 1.359], [5.842, 3.297, 10.855], [4.459, 3.484, 1.086]], "Ge": [[4.403, 1.566, 5.706], [2.109, 3.313, 7.42], [11.022, 1.256, 4.793], [0.117, 9.238, 5.854], [4.104, 12.81, 8.539], [0.459, 5.304, 12.491], [6.824, 9.262, 6.476], [2.367, 3.963, 3.874], [5.342, 9.92, 3.144], [11.293, 9.959, 2.938], [6.589, 10.521, 8.682], [3.848, 11.855, 0.616], [3.267, 11.165, 4.244], [5.034, 8.768, 12.862], [10.405, 7.014, 10.333], [11.82, 8.824, 9.256], [12.608, 12.615, 0.804], [7.966, 2.337, 5.354], [10.768, 7.28, 12.876], [0.647, 5.759, 8.813], [7.686, 7.007, 2.666], [7.095, 5.407, 12.855], [11.046, 12.169, 10.597], [3.512, 7.888, 8.327], [5.388, 5.748, 6.448], [9.492, 1.082, 8.17], [0.164, 6.575, 3.148], [10.474, 4.258, 6.769]], "Se": [[2.047, 1.778, 5.261], [8.805, 0.152, 5.366], [2.876, 5.267, 6.012], [1.546, 10.659, 7.092], [10.161, 10.696, 8.765], [6.091, 10.97, 0.944], [1.537, 8.215, 4.255], [11.224, 4.853, 0.217], [7.475, 10.05, 4.305], [0.404, 10.911, 2.377], [11.29, 10.649, 12.48], [4.667, 8.313, 6.05], [0.935, 7.076, 10.934], [12.875, 4.473, 4.16], [10.951, 7.519, 3.028], [1.478, 3.431, 11.405], [7.57, 4.59, 2.019], [0.395, 12.35, 10.101], [9.699, 3.38, 4.155], [9.958, 1.179, 10.869], [5.042, 6.055, 8.857], [11.3, 4.973, 9.402], [3.367, 0.061, 2.607], [4.886, 12.224, 5.957], [8.138, 3.262, 7.602], [8.543, 7.678, 6.983], [4.509, 2.448, 7.917], [11.094, 10.469, 5.271], [5.173, 7.627, 2.326], [6.515, 12.858, 9.058], [8.086, 4.157, 11.104], [11.667, 2.091, 7.237], [5.844, 2.722, 4.243], [2.781, 9.805, 0.215], [4.524, 9.84, 9.621], [10.311, 0.295, 1.726], [1.689, 6.373, 1.305], [8.219, 7.571, 0.134], [12.166, 7.524, 7.233]]}}, "run_times": ["a learned potential's quench at 0.5 K/ps in LAMMPS, 4 melts to a run, 4 runs (400 atoms): 4,749 to 5,277 s each on 4 vCPUs (Intel Xeon).", "a learned potential's quench of 6 small cells in LAMMPS (82 atoms): 256 s on 4 vCPUs (AMD EPYC).", "r²SCAN-D3 relaxation, 6 runs (77 to 83 atoms): 59 to 504 s each on 16 vCPUs (AMD EPYC, Intel Xeon).", "r²SCAN-D3 single point, 6 runs (77 to 83 atoms): 10 to 25 s each on 16 vCPUs (AMD EPYC, Intel Xeon).", "HSE06 single point, 6 runs (77 to 83 atoms): 29 to 58 s each on 16 vCPUs (AMD EPYC, Intel Xeon)."]}